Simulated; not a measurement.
{"film": "amorphous InGaZnO₄ of low density (5.24 g/cm³)", "defect": "an added N₂ molecule", "series": "N₂ molecules in amorphous InGaZnO₄ of low density (5.24 g/cm³), from site to site", "method": "Plane-wave PAW DFT in our DFT code, at the one k-point (¼, ¼, ¼) and at the film's own fixed lattice. r²SCAN found the structures, with the middle of a smooth cutoff at 330 eV in the searches and then at 540 eV. HSE06, DD-PBE0 and HISS are single points at those structures, at 510 eV. DD-PBE0 has 1/ε∞ = 0.307 of exact exchange, by the film's calculated ε∞, and HISS is a double range-separated hybrid. An even number of electrons was relaxed without spin, and then tested for a lower magnetic state in r²SCAN, but not in the hybrids. \"HSE06, relaxed\" is no single point, but has each structure converged again in HSE06. At each charge DFT relaxed starting structures about the site. Where a first round of those gave a form of the wanted sort, with an even number of electrons, a learned potential proposed more. The lowest form of that sort was taken, which needn't be the lowest in the cell. Where hops were searched, it then settled, step by step, into any lower minimum that it reaches with its charge kept, either over less than 0.2 eV or, if that minimum is no hop away, by a way no higher than its lowest hop. The film wasn't annealed about it. Only whole, neutral N₂ was searched. The first starts lay within about 3.5 Å of the chosen O, and were followed wherever they relaxed to. No dispersion correction was added, which would lower a molecule's energy in the film. Its turning and rattling are treated as harmonic vibrations, which is crude in a wide void. A formation energy counts from the free molecule at rest. The edges are from a 2×2×2 mesh through Γ. Electrons that spread over more than a quarter of the atoms are the band's, and give no value. Atoms' charges and spins, lengths and harmonic wavenumbers are r²SCAN's, the last with all but the defect's own atoms held. A free energy adds the ideal gases, those atoms' modes and an O₂'s spin states, less the chosen O's three modes for each O of the film that those atoms include or replace, and no other change in the film's vibrations or edges. To see whether the glass itself had relaxed, each of r²SCAN's forms was undone and relaxed, which can miss a gain. A form one hop away wasn't, and may include one. It's the end of a hop that was recorded, and others may end lower. In, Ga and Zn count as bonded to O, F or N within 2.65, 2.35 and 2.5 Å, and to Cl within 0.35 more. Two anions are bonded within 2.1 Å, or 2.3 with Cl. A metal's count of O leaves out an added O₂. Its bond to O is broken or made if it passes that length by 0.15 Å on both sides. Coordinates are in Å from the middle of the defect's anions, or from the O that has most of a lone hole, as are a form's distances to the chosen site and to other forms. The film's change leaves out any atom that is added or taken out, with its bonds.", "film's_making": "The film is modelled by 8 cubic, periodic and stoichiometric cells of 168 atoms, with no surface and no hydrogen of their own. A learned potential cooled each from a melt, at 10 K/ps from 1,900 to 700 K, in a swollen box that it then released, which left it less dense, with wider voids. r²SCAN relaxed the cells to zero pressure, though a cube keeps a shear stress of about 1 GPa, and aged them: it put a vacancy (neutral, and +2) or a proton at each O, or a hydride beside each metal atom, relaxed, undid that and relaxed again, and kept any form that was over 0.04 eV lower with no O–O or metal–metal bond. A wider search can still find lower ones. A sputtered or ALD film isn't made so, and its structure may differ.", "known_errors": "At 30 sites of ten such defects in three compositions, r²SCAN's search was repeated with up to twice the starts and other random shakes. Of their 55 forms, 51 kept their energy within 0.05 eV. The other four differed by 0.3 to 0.5 eV (20 to 35% of r²SCAN's mean gap), two each way, so a search can miss a lower form. In cells four times as large, relaxed again in r²SCAN at the lower cutoff and with no new search, 55 formation energies moved by 0.13 eV, and 39 levels by 0.12 (root mean squares; both about 9% of that gap). Those of charged added O, of two holes and of two trapped electrons moved by up to 0.5. At the same structures, 16 r²SCAN levels differed in VASP by 0.04 eV, and 47 formation energies by 0.08 (root mean squares; 3 and 6% of that gap).", "lab_check": "No energy or level of this defect in an amorphous film was compared with a measurement, so those and their trends with composition are unchecked.", "cell": {"atoms": "In24 Ga24 Zn24 O96", "side_Å": 13.47, "film's_density_g/cm³": 5.24}, "site": "cell 3, site 123, an O that was chosen beside its cell's widest void", "cell's_gap_eV": {"r²SCAN": 1.25, "HSE06": 2.36, "DD-PBE0": 3.6, "HISS": 3.22, "HSE06, relaxed": 2.39}, "charges": [{"charge": "0", "starting_structures": "27", "it_is": "an N₂ molecule", "bonds": ["N–N at 1.093 Å"], "its_anions": [{"atom": "N", "its_metals_(and_how_many_O_each_has)": "none", "Bader_charge_e": 0.01}, {"atom": "N", "its_metals_(and_how_many_O_each_has)": "none", "Bader_charge_e": -0.04}], "from_the_chosen_site_Å": 3.5, "film's_change": {"furthest_move": "O by 0.03 Å"}, "atoms_within_3.5_Å_xyz": "N -0.04 0.36 0.41; N 0.04 -0.36 -0.41; O 2.73 1.05 1.56; O -3.07 0.71 1.48", "its_own_atoms'_wavenumbers_cm⁻¹": [2417, 132, 96, 72, 66, 45], "formation_energy_eV": {"r²SCAN": -0.14, "HSE06": 0.03, "DD-PBE0": 0.03, "HISS": 0.01, "HSE06, relaxed": 0.03}, "to_add_for_a_free_energy_eV": {"against": "1 bar of N₂", "100 °C": 0.46}}], "note_on_the_runs": "A run of rough relaxations has up to four, with the time of all and the steps of the longest.", "run_times": ["rough r²SCAN relaxations of a search, in our DFT code, 8 runs (168 to 170 atoms): 85 to 1,080 s each on 4 vCPUs (AMD EPYC, Intel Xeon).", "relaxations with a learned potential, and not DFT (170 atoms): 6 s on one shared H100.", "r²SCAN relaxation and single point, in our DFT code, 2 runs (168 to 170 atoms): 246 to 263 s each on 8 vCPUs (AMD EPYC).", "single points in HSE06, DD-PBE0, HISS, with the search for lower states, in our DFT code (170 atoms): 50 s on one H100.", "HSE06 relaxation and single point, in our DFT code (170 atoms): 37 s on one H100.", "r²SCAN force constants by finite differences, in our DFT code, 2 runs (168 to 170 atoms): 809 to 2,070 s each on 8 vCPUs (Intel Xeon).", "the molecule N₂ in each method, with its modes, in our DFT code (2 atoms): 323 s on 8 vCPUs (Intel Xeon).", "rough r²SCAN relaxations of a search, in our DFT code (168 atoms): 80 s on 8 vCPUs (AMD EPYC).", "single points in HSE06, DD-PBE0, HISS, with the search for lower states, in our DFT code (168 atoms): 42 s on one H200.", "HSE06 relaxation and single point, in our DFT code (168 atoms): 24 s on one H200.", "single points in r²SCAN, HSE06, DD-PBE0, HISS, with the search for lower states, in our DFT code (168 atoms): 137 s on one H200.", "single points in HSE06, with the search for lower states, in our DFT code (168 atoms): 43 s on one H200."]}